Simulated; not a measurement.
{"series": "Core-level shifts of the host's atoms around native defects in rutile GeO₂", "what_changes": "the defect, its site and its charge", "about": "These values are gathered from the members' own records, and the series may have further members that aren't given here. A pair of members is compared in the methods that have both. The methods disagree on it if two put it in opposite orders, each by more than any stated margin, and it's otherwise too close to tell if one is within that margin. Signs are counted likewise. A percentage is null where the mean size is within the margin. Agreement between methods doesn't show that they're right.", "quantities": [{"quantity": "the O 1s shift of any O that is bonded to H, or else of the defect's own O, or else of the one whose bonds it changes most, or if our count of bonds finds none, of the one within 5.5 Å that has the largest initial-state shift, against its own site in the perfect crystal (or, if it's on none, the mean of the sites), in eV", "methods_and_checks": ["Each is a ΔSCF shift in VASP, with a whole core hole, on r²SCAN's structure in a cell of 144 sites, and is positive for a higher binding energy. A small v is a vacancy. This method missed its lab check: r²SCAN's shifts of hosts' atoms were a mean 56% off those measured for the same bonds at surfaces, at interfaces and in films, mostly too large at charged defects and too small at neutral ones, and its shifts of guests were 89% off. That of Si–H in silicon had the wrong sign, and no metal's line was checked."], "members": [{"member": "v_Ge(-4)", "note": "The O is on or near a site of its own, 2.0 Å from the nearest part of the defect, and has 2 Ge at 1.75 to 1.76 Å.", "r²SCAN": -2.9, "HSE06": -2.95, "PBEsol": -2.79}, {"member": "v_Ge–v_O(-2)", "note": "The O is on or near a site of its own, 2.0 Å from the nearest part of the defect, and has 2 Ge at 1.74 to 1.76 Å.", "r²SCAN": -2.43, "HSE06": -2.47, "PBEsol": -2.31}, {"member": "v_O(+2)", "note": "The O is on or near a site of its own, 2.2 Å from the nearest part of the defect, and has 3 Ge at 1.82 to 2.14 Å. It was chosen for its initial-state shift.", "r²SCAN": 1.16, "HSE06": 1.21, "PBEsol": 1.12}, {"member": "v_O(0)", "note": "The O is on or near a site of its own, 3.9 Å from the nearest part of the defect, and has 3 Ge at 1.81 to 1.89 Å. It was chosen for its initial-state shift. Another O's initial-state shift in r²SCAN is the other way, -0.31 eV against this one's +0.32.", "r²SCAN": 0.42, "HSE06": 0.44, "PBEsol": 0.41}, {"member": "v_O–v_O(+2)", "note": "The O is on or near a site of its own, 3.9 Å from the nearest part of the defect, and has 3 Ge at 1.76 to 1.87 Å. It was chosen for its initial-state shift.", "r²SCAN": 1.15, "HSE06": 1.17, "PBEsol": 1.11}, {"member": "v_O–v_O(0)", "note": "The O is on or near a site of its own, 2.8 Å from the nearest part of the defect, and has 2 Ge at 1.81 to 1.82 Å.", "r²SCAN": -1.12, "HSE06": -1.13, "PBEsol": -1.05}], "agreement": {"margin": 0.1, "all methods": {"on_each_member's_sign": {"agree": 6, "disagree": 0}, "on_each_pair's_order": {"agree": 14, "disagree": 0, "too_close_to_tell": 1}}, "HSE06 against r²SCAN": {"on_each_member's_sign": {"agree": 6, "disagree": 0}, "on_each_pair's_order": {"agree": 14, "disagree": 0, "too_close_to_tell": 1}, "mean_difference": -0.00167, "mean_absolute_difference_as_percent_of_the_mean_size": 2.1, "mean_absolute_difference_in_changes_between_members_as_percent_of_their_mean_size": 2.2}, "PBEsol against r²SCAN": {"on_each_member's_sign": {"agree": 6, "disagree": 0}, "on_each_pair's_order": {"agree": 14, "disagree": 0, "too_close_to_tell": 1}, "mean_difference": 0.035, "mean_absolute_difference_as_percent_of_the_mean_size": 4.2, "mean_absolute_difference_in_changes_between_members_as_percent_of_their_mean_size": 4.1}}}, {"quantity": "the Ge 2p shift of the defect's own Ge, or else of the one whose bonds it changes most, or if our count of bonds finds none, of the one within 5.5 Å that has the largest initial-state shift, against its own site in the perfect crystal (or, if it's on none, the mean of the sites), in eV", "methods_and_checks": ["Each is a ΔSCF shift in VASP, with a whole core hole, on r²SCAN's structure in a cell of 144 sites, and is positive for a higher binding energy. A small v is a vacancy. This method missed its lab check: r²SCAN's shifts of hosts' atoms were a mean 56% off those measured for the same bonds at surfaces, at interfaces and in films, mostly too large at charged defects and too small at neutral ones, and its shifts of guests were 89% off. That of Si–H in silicon had the wrong sign, and no metal's line was checked."], "members": [{"member": "v_Ge(-4)", "note": "The Ge is on or near a site of its own, 2.7 Å from the nearest part of the defect, and has 6 O at 1.76 to 2.00 Å. It was chosen for its initial-state shift.", "r²SCAN": -1.85, "HSE06": -1.86, "PBEsol": -1.78}, {"member": "v_Ge–v_O(-2)", "note": "The Ge is on or near a site of its own, 2.1 Å from the nearest part of the defect, and has 5 O at 1.73 to 1.94 Å.", "r²SCAN": -0.43, "HSE06": -0.38, "PBEsol": -0.41}, {"member": "v_O(+2)", "note": "The Ge is on or near a site of its own, 2.1 Å from the nearest part of the defect, and has 5 O at 1.77 to 1.87 Å.", "r²SCAN": 1.01, "HSE06": 1.06, "PBEsol": 0.99}, {"member": "v_O(0)", "note": "The Ge is on or near a site of its own, 1.8 Å from the nearest part of the defect, and has 5 O at 1.90 to 1.94 Å.", "r²SCAN": -0.84, "HSE06": -0.86, "PBEsol": -0.75}, {"member": "v_O–v_O(+2)", "note": "The Ge is on or near a site of its own, 1.9 Å from the nearest part of the defect, and has 4 O at 1.86 to 1.90 Å.", "r²SCAN": 0.36, "HSE06": 0.41, "PBEsol": 0.41}, {"member": "v_O–v_O(0)", "note": "The Ge is on or near a site of its own, 1.3 Å from the nearest part of the defect, and has 3 O at 1.87 to 1.96 Å.", "r²SCAN": -0.86, "HSE06": -0.82, "PBEsol": -0.76}], "agreement": {"margin": 0.1, "all methods": {"on_each_member's_sign": {"agree": 6, "disagree": 0}, "on_each_pair's_order": {"agree": 14, "disagree": 0, "too_close_to_tell": 1}}, "HSE06 against r²SCAN": {"on_each_member's_sign": {"agree": 6, "disagree": 0}, "on_each_pair's_order": {"agree": 14, "disagree": 0, "too_close_to_tell": 1}, "mean_difference": 0.0267, "mean_absolute_difference_as_percent_of_the_mean_size": 4.1, "mean_absolute_difference_in_changes_between_members_as_percent_of_their_mean_size": 2.9}, "PBEsol against r²SCAN": {"on_each_member's_sign": {"agree": 6, "disagree": 0}, "on_each_pair's_order": {"agree": 14, "disagree": 0, "too_close_to_tell": 1}, "mean_difference": 0.0517, "mean_absolute_difference_as_percent_of_the_mean_size": 6.5, "mean_absolute_difference_in_changes_between_members_as_percent_of_their_mean_size": 4.5}}}]}